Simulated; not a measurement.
{"material": "amorphous Al₄₆Si₄₃Y₆Sr₅ oxide", "family": "silicate, aluminate and oxynitride glasses", "design": {"Al": 46, "Mg": 0, "Sr": 5, "La": 0, "Y": 6, "Sc": 0, "Ta": 0, "Ti": 0, "nitrogen": 0}, "nominal_atomic_percent": {"Al": 17.1, "Si": 15.98, "Y": 2.23, "Sr": 1.86, "O": 62.83}, "method": "One small cell of this glass, which a learned potential quenched from the melt. r²SCAN in the DFT code relaxed the atoms without spin, in a cell whose volume the potential had set, and HSE06 was run on the result. A gap lies between a cell's highest filled and lowest empty levels at Γ, so tail and defect states count. The formation energy is from the elements' crystals and O₂ and N₂ molecules, with no correction. The quench is many orders of magnitude faster than any real melt's, and the glass has no hydrogen or pores, so a deposited film may be denser or lighter. This composition may crystallise or unmix when it is really melted.", "check_against_measurements": "None of these values has been checked against measurements.", "atoms_in_the_cell": {"Al": 14, "O": 51, "Si": 13, "Sr": 1, "Y": 2}, "shows_crystalline_order": false, "formation_energy_ev_per_atom": -3.065, "r2scan_gap_ev": 4.539, "hse06_gap_ev": 5.624, "relaxation": {"converged": true, "steps": 7, "energy_change_ev": -0.08, "largest_force_left_ev_per_angstrom": 0.056}, "structure_from_the_learned_potential": {"cubic_cell_side_angstrom": 10.294, "positions_angstrom": {"Al": [[8.804, 9.177, 0.423], [2.206, 6.097, 3.7], [9.899, 1.76, 0.461], [4.822, 2.089, 1.55], [7.681, 0.923, 2.707], [8.019, 2.48, 5.642], [2.841, 0.414, 10.077], [6.626, 10.198, 5.274], [9.693, 6.735, 8.88], [8.159, 5.749, 1.551], [0.668, 2.687, 5.798], [6.74, 7.085, 9.356], [3.57, 7.56, 1.559], [6.621, 8.587, 1.95]], "O": [[4.614, 6.222, 1.206], [4.913, 8.729, 1.897], [5.177, 7.006, 8.651], [8.1, 7.224, 5.354], [6.034, 1.098, 2.3], [9.577, 6.428, 0.649], [6.347, 8.735, 4.113], [9.805, 8.48, 9.379], [3.78, 1.639, 6.957], [9.646, 2.875, 4.552], [4.86, 3.44, 5.25], [8.811, 4.479, 2.489], [0.745, 6.682, 7.738], [1.102, 1.174, 6.63], [2.286, 0.013, 8.454], [7.405, 4.053, 5.235], [3.422, 2.006, 2.686], [8.074, 9.639, 2.064], [9.04, 1.966, 2.055], [6.879, 9.205, 6.68], [2.04, 2.791, 4.778], [3.129, 5.52, 7.566], [9.245, 2.629, 7.01], [0.576, 6.549, 3.035], [5.804, 6.042, 4.629], [5.079, 0.698, 4.944], [6.924, 5.62, 0.228], [5.692, 5.066, 7.043], [0.141, 8.689, 1.544], [6.554, 1.807, 6.547], [0.926, 3.143, 2.413], [2.012, 6.873, 0.844], [1.113, 0.791, 0.66], [3.028, 7.616, 3.315], [1.738, 6.082, 5.404], [7.384, 6.96, 2.673], [8.929, 0.516, 10.017], [7.232, 8.279, 0.23], [2.906, 4.648, 3.131], [2.706, 9.333, 0.969], [0.079, 2.68, 9.353], [0.913, 4.095, 7.076], [8.003, 7.19, 8.064], [5.537, 3.676, 1.448], [9.462, 9.033, 6.662], [7.853, 0.974, 4.501], [1.549, 10.124, 3.256], [4.72, 4.568, 9.415], [4.118, 1.434, 0.106], [2.819, 9.663, 5.776], [9.254, 4.983, 8.695]], "Si": [[9.689, 3.242, 2.957], [9.905, 3.656, 8.15], [2.395, 3.14, 3.262], [4.629, 5.573, 8.145], [1.327, 9.823, 1.722], [8.098, 8.172, 6.722], [0.578, 7.028, 1.5], [2.604, 0.503, 6.88], [5.957, 4.651, 5.51], [6.893, 7.176, 4.253], [5.032, 1.984, 5.971], [1.66, 5.644, 6.948], [5.35, 4.978, 0.569]], "Sr": [[0.795, 8.444, 4.959]], "Y": [[10.182, 0.046, 8.229], [3.808, 9.861, 3.571]]}}, "structure_relaxed_by_dft": {"cubic_cell_side_angstrom": 10.294, "positions_angstrom": {"Al": [[8.815, 9.16, 0.436], [2.223, 6.102, 3.699], [9.906, 1.75, 0.465], [4.833, 2.095, 1.543], [7.669, 0.919, 2.712], [8.015, 2.492, 5.62], [2.869, 0.415, 10.073], [6.605, 10.222, 5.313], [9.702, 6.727, 8.871], [8.149, 5.756, 1.56], [0.664, 2.691, 5.802], [6.732, 7.086, 9.373], [3.569, 7.555, 1.541], [6.62, 8.592, 1.96]], "O": [[4.617, 6.216, 1.194], [4.914, 8.727, 1.886], [5.17, 7.015, 8.663], [8.067, 7.225, 5.376], [6.022, 1.077, 2.309], [9.577, 6.428, 0.664], [6.336, 8.745, 4.114], [9.809, 8.466, 9.379], [3.788, 1.635, 6.969], [9.637, 2.874, 4.542], [4.863, 3.438, 5.261], [8.801, 4.471, 2.485], [0.754, 6.678, 7.738], [1.103, 1.173, 6.627], [2.293, 0.007, 8.45], [7.4, 4.067, 5.232], [3.426, 2.02, 2.688], [8.08, 9.635, 2.08], [9.033, 1.969, 2.049], [6.871, 9.211, 6.704], [2.028, 2.833, 4.778], [3.143, 5.523, 7.565], [9.247, 2.632, 6.994], [0.581, 6.544, 3.038], [5.782, 6.034, 4.617], [5.047, 0.695, 4.942], [6.927, 5.615, 0.231], [5.709, 5.086, 7.043], [0.15, 8.691, 1.539], [6.555, 1.784, 6.51], [0.926, 3.162, 2.412], [2.008, 6.866, 0.826], [1.124, 0.792, 0.657], [3.017, 7.632, 3.299], [1.751, 6.079, 5.399], [7.376, 6.969, 2.692], [8.943, 0.495, 10.033], [7.243, 8.272, 0.251], [2.926, 4.661, 3.108], [2.72, 9.337, 0.974], [0.048, 2.662, 9.342], [0.906, 4.096, 7.079], [8.005, 7.194, 8.083], [5.552, 3.679, 1.457], [9.462, 9.016, 6.676], [7.851, 0.96, 4.502], [1.543, 10.138, 3.238], [4.739, 4.555, 9.408], [4.132, 1.444, 0.099], [2.798, 9.655, 5.781], [9.255, 4.977, 8.694]], "Si": [[9.695, 3.244, 2.948], [9.898, 3.654, 8.139], [2.409, 3.154, 3.256], [4.639, 5.573, 8.154], [1.339, 9.823, 1.71], [8.081, 8.17, 6.74], [0.588, 7.02, 1.499], [2.609, 0.509, 6.876], [5.948, 4.653, 5.509], [6.866, 7.185, 4.268], [5.025, 1.978, 5.969], [1.672, 5.645, 6.942], [5.345, 4.966, 0.566]], "Sr": [[0.782, 8.459, 4.93]], "Y": [[10.196, 0.022, 8.254], [3.815, 9.856, 3.542]]}}, "run_times": ["a learned potential's quench at 7 K/ps in LAMMPS, 4 melts to a run, 4 runs (398 to 403 atoms): 3,331 to 3,599 s each on 4 vCPUs (AMD EPYC).", "a learned potential's quench of 6 small cells in LAMMPS (81 atoms): 350 s on 4 vCPUs (AMD EPYC).", "r²SCAN relaxation, 6 runs (78 to 83 atoms): 27 to 98 s each on 16 vCPUs (Intel Xeon).", "r²SCAN single point, 6 runs (78 to 83 atoms): 8 to 26 s each on 16 vCPUs (Intel Xeon).", "HSE06 single point, 6 runs (78 to 83 atoms): 15 to 53 s each on 16 vCPUs (AMD EPYC, Intel Xeon)."]}